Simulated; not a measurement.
{"material": "Pnma Sr₃SiO(010) on Aea2 Si₂CN₄(100)", "family": "junctions of semiconductors and insulators", "design": {"substrate": "Si2CN4", "film": "Sr3SiO", "fit": 1}, "method": "One abrupt interface between two stoichiometric slabs in vacuum, at 0 K, with the film strained to the substrate. Indices are on the axes of each space group's standard setting. Each crystal was relaxed beforehand in r²SCAN+rVV10 in VASP. The learned potential PET-MAD ranked its faces and endings, and with D3 chose the arrangement, and but for magnetic metals and some other magnets set the film's thinning and inner displacements and each slab's far face, which DFT holds as they are. r²SCAN+rVV10 in our DFT code (PAW, 480 eV, dipole correction) relaxed up to 6 Å on each side of the interface, and the same atoms of each slab alone, for up to three pairs of endings. The values are those of the pair with the highest work of separation less the cost of its two cuts, which is the potential's less what the bare slabs gain in DFT. Band edges are those of the unstrained bulk crystals in HSE06, plus any spin–orbit shift from r²SCAN in VASP, lined up by the atoms' potentials in each slab's middle, and followed to the interface along any field there.", "check_against_measurements": {"summary": "The valence offsets were compared with published measurements on 103 pairs, whatever face was measured, and the conduction offsets on 40, many of them derived from measured gaps. They were 0.91 and 0.93 eV off (root mean square). Half of the valence offsets were within 0.38 eV, but 19 missed by over 1 eV, and the worst by 3.9 eV. Sorted afterwards, those with a face that is said to be made neutral by a partly filled plane, or with a warning of a field, did no better than predicting no change, and those with a gap of over 6 eV were about 1.2 eV off. The work and the dipole are unchecked. About a fifth of the library was added after this comparison: most of its magnets, ordered alloys and semimetals, every crystal of over 24 atoms, and those with Pr, Nd or a noble gas.", "properties": {"valence offset": {"bar": "missed, with a mean error in a change of 0.92 eV, against a bar of 0.35 and 1.76 for predicting no change", "least_change_taken_as_resolved": "0.95 eV"}, "conduction offset": {"bar": "missed, with a mean error in a change of 0.70 eV, against a bar of 0.35 and 1.42 for predicting no change", "least_change_taken_as_resolved": "0.95 eV"}}}, "known_limit": "Our DFT code often warns that a k-mesh, which is shifted off Γ, lacks the crystal's symmetry. For 107 bulk crystals with that warning, the HSE06 gaps were within 0.1 eV of VASP's. Its effect on the slabs is untested.", "warnings": ["Nothing tests how far the two crystals would react in time, or whether this interface could be grown. Other faces, endings or oxygen contents can give very different values."], "caution": "Some of these results are doubtful; see the notes after them.", "substrate": {"formula": "Si2CN4", "space_group": "Aea2", "lattice_lengths_A": [5.447, 13.937, 4.835], "face": "(100)", "cells_in_the_ending": 1, "outer_planes_before_relaxing": "SiN, CN₂ at 0.7 Å, SiN at 1.3 Å, SiN at 2.8 Å", "on_the_relaxed_bare_face": "each element's outermost atom lies at a depth of 0.0 Å for N, 0.4 Å for C and 0.5 Å for Si", "hse06_gap_eV": 5.77, "r2scan_rvv10_gap_without_spin_orbit_coupling_eV": 4.9, "spin_orbit_coupling_included": false, "bare_ionisation_energy_eV": 7.69, "bare_electron_affinity_eV": 1.92}, "film": {"formula": "Sr3SiO", "space_group": "Pnma", "lattice_lengths_A": [7.107, 10.057, 7.12], "face": "(010)", "cells_in_the_ending": 1, "outer_planes_before_relaxing": "Sr₂O, Sr₂Si₂ at 2.5 Å (the cut goes through a plane of Sr₄O₂, and leaves it partly filled, with Sr₂O)", "on_the_relaxed_bare_face": "each element's outermost atom lies at a depth of 0.0 Å for O, 0.2 Å for Sr and 2.4 Å for Si", "note": "The lattice lengths are the unstrained crystal's, and the bare levels the strained film's.", "hse06_gap_eV": 0.68, "r2scan_rvv10_gap_without_spin_orbit_coupling_eV": 0.47, "spin_orbit_coupling_included": true, "bare_ionisation_energy_eV": 2.22, "bare_electron_affinity_eV": 1.54}, "fit": "2 cells of Sr₃SiO(010) on 3 of Si₂CN₄(100), with [10-1] along [01-3], in 101.1 Å² and 247 atoms; the film is strained by +1.9% and −1.9% in the plane and +0.1% along its normal", "values": {"valence_offset_eV": 3.29, "conduction_offset_eV": -1.8, "work_of_separation_J_per_m2": 2.0, "shortest_distance_across_A": 1.62, "interface_dipole_eV": -2.18, "alignment": "straddling (type I), with the lower conduction edge in Sr₃SiO and the higher valence edge in Sr₃SiO"}, "standard_errors": {}, "definitions": {"valence_offset_eV": "The film's valence edge less the substrate's.", "conduction_offset_eV": "The film's conduction edge less the substrate's.", "work_of_separation_J_per_m2": "The energy to part the interface into two relaxed slabs, with the film still strained.", "shortest_distance_across_A": "The shortest distance between an atom of the substrate and one of the film.", "interface_dipole_eV": "How far joining raises the film's levels against the substrate's, from where a common vacuum level puts them."}, "search": ["the learned potential PET-MAD, with D3's dispersion, relaxed 32 placings, and has a work of separation of 1.94 J/m² for this one", "Si₂CN₄ ends, before relaxing and in one cell of its face, in SiN, CN₂ at 0.7 Å, SiN at 1.3 Å, SiN at 2.8 Å", "Sr₃SiO ends, before relaxing and in one cell of its face, in Sr₂O, Sr₂Si₂ at 2.5 Å (the cut goes through a plane of Sr₄O₂, and leaves it partly filled, with Sr₂O)"], "other_endings": [], "bonding": "shortest distance across 1.62 Å (O–Si, the film's atom first); contacts within 1.17 times their covalent radii and 0.7 Å of both atoms' shortest: O–Si 2.0 per nm² at 1.62 Å, Si–Si 1.0 per nm² at 2.43 Å, Sr–N 10.9 per nm² at 2.51–3.07 Å, Sr–C 3.0 per nm² at 2.88–3.01 Å, Sr–Si 2.0 per nm² at 3.04–3.21 Å", "structure": {"cell_A": [[7.253, 6.968, 0.0], [-7.253, 6.968, 0.0], [0.0, 0.0, 57.6]], "symbols": "N Si N C N Si N N Si N C N Si N N Si N C N Si N N Si N C N Si N N Si N C N Si N N Si N C N Si N N Si N C N Si N N Si N C N Si N N Si N C N Si N N Si N C N Si N N Si N C N Si N N Si N C N Si N N Si N C N Si N N Si N C N Si N N Si N C N Si N N Si N C N Si N N Si N C N Si N N Si N C N Si N N Si N C N Si N N Si N C N Si N N Si N C N Si N O Sr Sr Sr Sr Si Si Sr Sr O O Sr Sr Sr Sr Si Si Sr Sr O O Sr Sr Sr Sr Si Si Sr Sr O O Sr Sr Sr Sr Si Si Sr Sr O O Sr Sr Sr Sr Si Si Sr Sr O O Sr Sr Sr Sr Si Si Sr Sr O O Sr Sr Sr Sr Si Si Sr Sr O O Sr Sr Sr Sr Si Si Sr Sr O O Sr Sr Sr Sr Si Si Sr Sr O O Sr Sr Sr Sr Si Si Sr Sr O", "substrate_atoms": 147, "positions_from_the_learned_potential_A": [[1.68, 9.65, 6.99], [0.19, 9.3, 7.49], [-0.53, 7.8, 7.42], [-0.29, 6.6, 7.45], [-4.99, 5.42, 7.48], [2.4, 10.76, 8.01], [-0.75, 10.46, 8.28], [1.68, 10.71, 9.62], [0.0, 11.07, 9.74], [-0.27, 12.73, 9.93], [2.2, 6.93, 10.23], [2.19, 8.1, 10.51], [2.42, 9.76, 10.85], [-0.75, 10.16, 11.01], [1.68, 10.14, 12.36], [0.01, 9.78, 12.52], [-0.27, 8.16, 12.9], [-0.24, 6.97, 13.04], [-5.11, 5.77, 13.18], [2.42, 11.12, 13.57], [-0.74, 10.77, 13.72], [1.68, 10.77, 15.09], [0.01, 11.12, 15.24], [-0.27, 12.74, 15.62], [2.18, 6.97, 15.77], [2.14, 8.16, 15.91], [2.42, 9.78, 16.29], [-0.74, 10.14, 16.45], [1.68, 10.14, 17.81], [0.01, 9.78, 17.96], [-0.27, 8.16, 18.35], [-0.24, 6.97, 18.49], [-5.11, 5.77, 18.63], [2.42, 11.12, 19.01], [-0.74, 10.77, 19.17], [1.68, 10.73, 20.55], [0.02, 11.15, 20.65], [-0.16, 12.81, 20.98], [2.18, 6.98, 21.35], [2.11, 8.13, 21.73], [2.37, 9.83, 21.84], [-0.73, 10.21, 21.9], [1.68, 10.31, 23.38], [-0.0, 10.11, 23.47], [-0.35, 8.43, 23.88], [-0.15, 7.23, 23.82], [-5.04, 6.0, 24.34], [2.43, 11.21, 24.7], [-0.7, 11.14, 24.57], [-3.15, 9.65, 6.99], [-4.64, 9.3, 7.49], [-5.37, 7.8, 7.42], [-5.12, 6.6, 7.45], [4.68, 5.42, 7.48], [-2.44, 10.76, 8.01], [1.66, 3.5, 8.28], [-3.16, 10.71, 9.62], [2.42, 4.1, 9.74], [2.15, 5.76, 9.93], [-2.63, 6.93, 10.23], [-2.65, 8.1, 10.51], [-2.41, 9.76, 10.85], [1.67, 3.19, 11.01], [-3.15, 10.14, 12.36], [2.42, 2.82, 12.52], [-5.11, 8.16, 12.9], [-5.08, 6.97, 13.04], [4.56, 5.77, 13.18], [-2.41, 11.12, 13.57], [1.68, 3.8, 13.72], [-3.15, 10.77, 15.09], [2.42, 4.15, 15.24], [2.14, 5.77, 15.62], [-2.66, 6.97, 15.77], [-2.69, 8.16, 15.91], [-2.41, 9.78, 16.29], [1.68, 3.17, 16.45], [-3.15, 10.14, 17.81], [2.42, 2.82, 17.96], [-5.11, 8.16, 18.35], [-5.08, 6.97, 18.49], [4.56, 5.77, 18.63], [-2.41, 11.12, 19.01], [1.68, 3.8, 19.17], [-3.14, 10.75, 20.53], [2.44, 4.17, 20.66], [2.17, 5.8, 21.1], [-2.62, 6.99, 21.31], [-2.65, 8.15, 21.64], [-2.39, 9.83, 21.77], [1.69, 3.17, 21.87], [-3.15, 10.33, 23.27], [2.42, 3.03, 23.41], [-4.89, 8.4, 24.15], [-5.01, 7.18, 24.18], [4.77, 6.09, 23.24], [-2.25, 11.54, 24.16], [1.68, 4.0, 24.56], [-0.73, 2.68, 6.99], [-2.22, 2.33, 7.49], [4.3, 7.8, 7.42], [4.55, 6.6, 7.45], [-0.15, 5.42, 7.48], [-0.02, 3.79, 8.01], [-3.17, 3.5, 8.28], [-0.74, 3.74, 9.62], [-2.42, 4.1, 9.74], [-2.69, 5.76, 9.93], [7.04, 6.93, 10.23], [-0.23, 1.13, 10.51], [0.0, 2.79, 10.85], [-3.16, 3.19, 11.01], [-0.74, 3.17, 12.36], [-2.41, 2.82, 12.52], [4.56, 8.16, 12.9], [4.59, 6.97, 13.04], [-0.27, 5.77, 13.18], [0.01, 4.15, 13.57], [-3.15, 3.8, 13.72], [-0.74, 3.8, 15.09], [-2.41, 4.15, 15.24], [-2.69, 5.77, 15.62], [7.01, 6.97, 15.77], [-0.27, 1.2, 15.91], [0.01, 2.82, 16.29], [-3.15, 3.17, 16.45], [-0.74, 3.17, 17.81], [-2.41, 2.82, 17.96], [4.56, 8.16, 18.35], [4.59, 6.97, 18.49], [-0.27, 5.77, 18.63], [0.01, 4.15, 19.01], [-3.15, 3.8, 19.17], [-0.74, 3.78, 20.53], [-2.41, 4.17, 20.66], [-2.63, 5.8, 21.11], [7.04, 7.0, 21.29], [-0.33, 1.19, 21.64], [0.0, 2.85, 21.77], [-3.18, 3.18, 21.83], [-0.76, 3.37, 23.25], [-2.46, 3.11, 23.35], [4.59, 8.4, 23.96], [4.73, 7.25, 23.57], [-0.02, 6.03, 23.94], [0.05, 4.32, 24.43], [-3.16, 4.06, 24.5], [-2.03, 4.45, 50.61], [-3.48, 6.05, 50.32], [4.1, 9.59, 50.41], [-5.92, 8.06, 48.31], [-0.89, 4.56, 48.59], [2.16, 11.25, 48.28], [-1.74, 7.82, 48.21], [3.98, 9.58, 46.15], [-3.64, 6.07, 46.15], [1.9, 7.98, 45.83], [-1.63, 4.5, 45.76], [-0.08, 6.43, 45.48], [0.32, 2.96, 45.48], [-4.89, 7.95, 43.29], [-2.09, 4.47, 43.29], [1.94, 4.62, 43.29], [5.57, 8.1, 43.29], [0.33, 2.95, 41.06], [-0.06, 6.43, 41.06], [-1.68, 4.5, 40.77], [1.95, 7.99, 40.77], [-3.68, 6.05, 40.48], [3.96, 9.54, 40.48], [-5.72, 8.02, 38.26], [-1.26, 4.54, 38.26], [1.96, 11.36, 38.26], [-1.66, 7.88, 38.26], [3.97, 9.54, 36.03], [-3.69, 6.05, 36.03], [1.95, 7.99, 35.74], [-1.67, 4.5, 35.74], [-0.06, 6.43, 35.45], [0.33, 2.95, 35.45], [-4.89, 7.95, 33.22], [-2.09, 4.47, 33.22], [1.94, 4.62, 33.22], [5.57, 8.1, 33.22], [0.2, 2.78, 30.83], [0.27, 6.24, 31.09], [-1.64, 4.59, 30.69], [1.93, 8.15, 30.64], [-3.32, 6.39, 30.49], [3.84, 9.79, 30.26], [-5.65, 7.53, 28.17], [-1.0, 4.88, 28.15], [2.35, 11.16, 27.31], [-1.85, 8.11, 28.18], [-2.32, 2.43, 26.29], [-2.46, 6.32, 25.22], [-0.77, 4.38, 25.83], [-2.03, 11.42, 50.61], [3.78, 6.05, 50.32], [-3.16, 9.59, 50.41], [1.34, 8.06, 48.31], [-0.89, 11.53, 48.59], [2.16, 4.28, 48.28], [5.51, 7.82, 48.21], [-3.28, 9.58, 46.15], [3.62, 6.07, 46.15], [-5.35, 7.98, 45.83], [-1.63, 11.47, 45.76], [-0.08, 13.39, 45.48], [0.32, 9.93, 45.48], [2.37, 7.95, 43.29], [-2.09, 11.44, 43.29], [1.94, 11.59, 43.29], [-1.68, 8.1, 43.29], [0.33, 9.92, 41.06], [-0.06, 13.4, 41.06], [-1.68, 11.47, 40.77], [-5.3, 7.99, 40.77], [3.57, 6.05, 40.48], [-3.29, 9.54, 40.48], [1.54, 8.02, 38.26], [-1.26, 11.5, 38.26], [1.96, 4.39, 38.26], [5.59, 7.88, 38.26], [-3.29, 9.54, 36.03], [3.57, 6.05, 36.03], [-5.3, 7.99, 35.74], [-1.67, 11.47, 35.74], [-0.06, 13.4, 35.45], [0.33, 9.92, 35.45], [2.37, 7.95, 33.22], [-2.09, 11.44, 33.22], [1.94, 11.59, 33.22], [-1.68, 8.1, 33.22], [0.02, 9.78, 30.95], [0.04, 13.27, 31.1], [-1.68, 11.51, 30.89], [-5.25, 7.93, 30.64], [3.9, 6.33, 30.36], [-3.49, 9.88, 30.29], [1.36, 8.08, 28.21], [-0.9, 11.68, 27.04], [1.97, 4.85, 28.53], [5.94, 7.92, 28.69], [-4.06, 9.97, 26.39], [2.38, 6.24, 25.19], [4.28, 4.93, 25.59]], "relaxed_positions_A": [[1.68, 9.65, 6.99], [0.19, 9.3, 7.49], [-0.53, 7.8, 7.42], [-0.29, 6.6, 7.45], [-4.99, 5.42, 7.48], [2.4, 10.76, 8.01], [-0.75, 10.46, 8.28], [1.68, 10.71, 9.62], [0.0, 11.07, 9.74], [-0.27, 12.73, 9.93], [2.2, 6.93, 10.23], [2.19, 8.1, 10.51], [2.42, 9.76, 10.85], [-0.75, 10.16, 11.01], [1.68, 10.14, 12.36], [0.01, 9.78, 12.52], [-0.27, 8.16, 12.9], [-0.24, 6.97, 13.04], [-5.11, 5.77, 13.18], [2.42, 11.12, 13.57], [-0.74, 10.77, 13.72], [1.68, 10.77, 15.09], [0.01, 11.12, 15.24], [-0.27, 12.74, 15.62], [2.18, 6.97, 15.77], [2.14, 8.16, 15.91], [2.42, 9.78, 16.29], [-0.74, 10.14, 16.45], [1.68, 10.14, 17.81], [0.01, 9.78, 17.96], [-0.27, 8.16, 18.35], [-0.24, 6.97, 18.49], [-5.11, 5.77, 18.63], [2.42, 11.12, 19.01], [-0.74, 10.77, 19.17], [1.67, 10.75, 20.54], [0.01, 11.17, 20.67], [-0.2, 12.84, 20.96], [2.18, 7.01, 21.34], [2.12, 8.17, 21.69], [2.39, 9.87, 21.86], [-0.72, 10.25, 21.92], [1.69, 10.37, 23.38], [-0.01, 10.16, 23.52], [-0.29, 8.49, 23.99], [-0.15, 7.3, 23.85], [-5.03, 6.04, 24.26], [2.47, 11.28, 24.73], [-0.72, 11.19, 24.59], [-3.15, 9.65, 6.99], [-4.64, 9.3, 7.49], [-5.37, 7.8, 7.42], [-5.12, 6.6, 7.45], [4.68, 5.42, 7.48], [-2.44, 10.76, 8.01], [1.66, 3.5, 8.28], [-3.16, 10.71, 9.62], [2.42, 4.1, 9.74], [2.15, 5.76, 9.93], [-2.63, 6.93, 10.23], [-2.65, 8.1, 10.51], [-2.41, 9.76, 10.85], [1.67, 3.19, 11.01], [-3.15, 10.14, 12.36], [2.42, 2.82, 12.52], [-5.11, 8.16, 12.9], [-5.08, 6.97, 13.04], [4.56, 5.77, 13.18], [-2.41, 11.12, 13.57], [1.68, 3.8, 13.72], [-3.15, 10.77, 15.09], [2.42, 4.15, 15.24], [2.14, 5.77, 15.62], [-2.66, 6.97, 15.77], [-2.69, 8.16, 15.91], [-2.41, 9.78, 16.29], [1.68, 3.17, 16.45], [-3.15, 10.14, 17.81], [2.42, 2.82, 17.96], [-5.11, 8.16, 18.35], [-5.08, 6.97, 18.49], [4.56, 5.77, 18.63], [-2.41, 11.12, 19.01], [1.68, 3.8, 19.17], [-3.16, 10.76, 20.53], [2.43, 4.19, 20.68], [2.18, 5.84, 21.03], [-2.62, 7.01, 21.29], [-2.64, 8.18, 21.6], [-2.39, 9.86, 21.8], [1.69, 3.19, 21.89], [-3.15, 10.34, 23.27], [2.41, 3.07, 23.46], [-5.03, 8.47, 24.2], [-5.06, 7.24, 24.16], [4.6, 6.08, 23.49], [-2.32, 11.49, 24.29], [1.68, 4.13, 24.54], [-0.73, 2.68, 6.99], [-2.22, 2.33, 7.49], [4.3, 7.8, 7.42], [4.55, 6.6, 7.45], [-0.15, 5.42, 7.48], [-0.02, 3.79, 8.01], [-3.17, 3.5, 8.28], [-0.74, 3.74, 9.62], [-2.42, 4.1, 9.74], [-2.69, 5.76, 9.93], [7.04, 6.93, 10.23], [-0.23, 1.13, 10.51], [0.0, 2.79, 10.85], [-3.16, 3.19, 11.01], [-0.74, 3.17, 12.36], [-2.41, 2.82, 12.52], [4.56, 8.16, 12.9], [4.59, 6.97, 13.04], [-0.27, 5.77, 13.18], [0.01, 4.15, 13.57], [-3.15, 3.8, 13.72], [-0.74, 3.8, 15.09], [-2.41, 4.15, 15.24], [-2.69, 5.77, 15.62], [7.01, 6.97, 15.77], [-0.27, 1.2, 15.91], [0.01, 2.82, 16.29], [-3.15, 3.17, 16.45], [-0.74, 3.17, 17.81], [-2.41, 2.82, 17.96], [4.56, 8.16, 18.35], [4.59, 6.97, 18.49], [-0.27, 5.77, 18.63], [0.01, 4.15, 19.01], [-3.15, 3.8, 19.17], [-0.74, 3.8, 20.53], [-2.41, 4.19, 20.66], [-2.65, 5.83, 21.02], [7.03, 7.03, 21.28], [-0.31, 1.22, 21.62], [0.0, 2.88, 21.8], [-3.17, 3.2, 21.84], [-0.74, 3.38, 23.28], [-2.45, 3.14, 23.38], [4.57, 8.45, 24.0], [4.67, 7.27, 23.69], [-0.12, 6.08, 23.82], [0.04, 4.43, 24.43], [-3.11, 4.15, 24.5], [-1.76, 4.67, 50.76], [-3.21, 6.27, 50.47], [4.36, 9.81, 50.56], [-5.65, 8.28, 48.46], [-0.62, 4.78, 48.73], [2.43, 11.47, 48.43], [-1.47, 8.04, 48.36], [4.24, 9.8, 46.3], [-3.37, 6.29, 46.3], [2.17, 8.2, 45.98], [-1.36, 4.72, 45.9], [0.19, 6.64, 45.63], [0.59, 3.18, 45.63], [-4.62, 8.17, 43.44], [-1.82, 4.69, 43.44], [2.21, 4.84, 43.44], [5.84, 8.32, 43.44], [0.6, 3.17, 41.21], [0.21, 6.65, 41.21], [-1.41, 4.72, 40.92], [2.22, 8.21, 40.92], [-3.42, 6.27, 40.63], [4.23, 9.76, 40.63], [-5.45, 8.24, 38.41], [-0.99, 4.75, 38.4], [2.23, 11.58, 38.4], [-1.39, 8.1, 38.4], [4.24, 9.76, 36.18], [-3.42, 6.27, 36.18], [2.22, 8.21, 35.89], [-1.41, 4.72, 35.89], [0.21, 6.65, 35.6], [0.6, 3.17, 35.6], [-4.62, 8.17, 33.37], [-1.82, 4.69, 33.37], [2.21, 4.84, 33.37], [5.84, 8.32, 33.37], [0.46, 2.95, 30.92], [0.64, 6.4, 31.24], [-1.37, 4.8, 30.82], [2.15, 8.45, 30.78], [-2.83, 6.79, 30.9], [4.03, 10.09, 30.36], [-5.18, 7.08, 28.48], [-0.79, 4.97, 28.25], [2.34, 11.06, 27.15], [-1.98, 8.19, 28.14], [-2.22, 2.52, 26.35], [-2.43, 6.41, 25.37], [-0.73, 4.5, 25.85], [-1.76, 11.64, 50.76], [4.05, 6.27, 50.47], [-2.89, 9.81, 50.56], [1.61, 8.28, 48.46], [-0.62, 11.75, 48.73], [2.43, 4.5, 48.43], [5.78, 8.04, 48.36], [-3.01, 9.8, 46.3], [3.89, 6.29, 46.3], [-5.08, 8.2, 45.98], [-1.36, 11.69, 45.9], [0.19, 13.61, 45.63], [0.59, 10.15, 45.63], [2.63, 8.17, 43.44], [-1.82, 11.66, 43.44], [2.21, 11.81, 43.44], [-1.41, 8.32, 43.44], [0.6, 10.14, 41.21], [0.21, 13.62, 41.21], [-1.41, 11.69, 40.92], [-5.03, 8.21, 40.92], [3.84, 6.27, 40.63], [-3.02, 9.76, 40.63], [1.81, 8.24, 38.41], [-0.99, 11.72, 38.4], [2.23, 4.61, 38.4], [5.86, 8.1, 38.4], [-3.02, 9.76, 36.18], [3.84, 6.27, 36.18], [-5.03, 8.21, 35.89], [-1.41, 11.69, 35.89], [0.21, 13.62, 35.6], [0.6, 10.14, 35.6], [2.63, 8.17, 33.37], [-1.82, 11.66, 33.37], [2.21, 11.81, 33.37], [-1.41, 8.32, 33.37], [0.3, 10.03, 31.25], [0.29, 13.53, 31.32], [-1.43, 11.75, 31.01], [-4.94, 8.1, 30.88], [4.26, 6.65, 30.37], [-3.29, 10.17, 30.38], [1.28, 8.31, 28.38], [-1.0, 11.59, 27.12], [2.16, 5.29, 28.63], [6.42, 8.17, 28.66], [-4.61, 10.02, 26.66], [2.49, 6.33, 25.43], [4.19, 4.71, 25.72]], "largest_force_eV_per_A": 0.244}, "notes_on_the_results": {"warnings": ["Sr₃SiO's bare levels, and so the dipole, are those of its partly filled plane, and may be far from a real surface's. So may the line-up, where the crystals hardly bond.", "The joined cell has rearranged, moving an atom of Sr in Sr₃SiO by 1.7 Å, and another search could end elsewhere.", "The crystals have begun to react or mix, and the values include that. These atoms have lost at least half of their shortest bonds to their own crystal, and are bonded to the other: 1 Sr of Sr₃SiO (from O to N)."]}, "run_times": ["structure search with the learned potential PET-MAD and D3 (247 atoms): 621 s on 16 vCPUs (Intel Xeon).", "r²SCAN+rVV10 potentials and edges of a bulk crystal in our DFT code, 2 runs (14 to 20 atoms): 5 to 8 s each on 16 vCPUs (AMD EPYC).", "HSE06 band edges of a bulk crystal in our DFT code (14 atoms): 16 s on 16 vCPUs (AMD EPYC).", "HSE06 band edges of a bulk crystal in our DFT code (20 atoms): 11 s on 60 vCPUs (AMD EPYC).", "r²SCAN+rVV10 relaxation of a slab in our DFT code, 3 runs (100 to 247 atoms): 69 to 1,278 s each on 16 vCPUs (AMD EPYC, Intel Xeon).", "r²SCAN+rVV10 single point of a slab in our DFT code, 3 runs (100 to 247 atoms): 26 to 245 s each on 16 vCPUs (AMD EPYC, Intel Xeon)."]}